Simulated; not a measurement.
{"property": "how strain changes a point defect's energies", "host": "rutile SnO2", "formula": "SnO2", "defect": "vanadium on a site of Sn", "symbol": "V_Sn", "method": "Plane-wave PAW DFT, in a supercell of 120 sites with one k-point away from Γ, Gaussian smearing of 0.01 eV and no symmetry, at 0 K and without vibrations, dispersion or spin–orbit coupling. Each charge starts from its own lowest site, structure and spin, which a search of many sites, rebonded shapes and random moves had found in r²SCAN and HSE06, without strain. HSE06 relaxed the atoms to 0.005 eV/Å without strain, and to 0.01 at each strain of the series. DD-r²SCAN and r²SCAN each moved the atoms again, without strain. Each method has its own lattice and elastic constants, and its cutoff's middle is 510 eV in HSE06, 570 eV in DD-r²SCAN and 570 eV in r²SCAN. DD-r²SCAN is a dielectric-dependent global hybrid on r²SCAN, whose 24.3% of exact exchange is the inverse of r²SCAN's optical permittivity. G₀W₀ gives only the slope of the host's gap, on r²SCAN's orbitals and lattice and among 4×4×4 k-points, and warned that its gap or screening isn't converged. Each relaxed cell was searched for lower electronic states, with an open shell's net spin held. A strained one starts from the unstrained structure and magnetic order, so another form may come lower under strain. Dipoles come from the stress less the perfect supercell's, averaged over the defect's own symmetry. Charged formation energies have Kumagai and Oba's correction, with r²SCAN's static permittivity and its slope in the strain. Their dipoles take the band edge's own slope, in place of the program's estimated offset.", "known_error": "Against measurements, and as a share of their mean size, HSE06 missed the volumes of 12 dopants in Si, Ge, GaAs and diamond by 20% on average, the pressure shifts of 16 levels in Si, Ge, GaAs and InP by 19%, and the traceless dipoles of 6 defects in Si and diamond by 26%, with every clear sign right. Most of those levels' shifts are largely the band's own. No other host was checked, and so no oxide or nitride.", "definitions": "Strain and stress are positive in tension. The conventional cell's a lies along x and its b in the plane of x and y, and tensors are listed as xx, yy, zz, yz, xz and xy. The elastic dipole is minus the formation energy's slope in the strain, with the atoms' chemical potentials fixed. The relaxation volume is that energy's slope in the pressure, where 1 Å³ is 6.24 meV/GPa. It's the crystal's change of volume at a fixed number of sites. An atom's listed neighbours are only its nearest, and may leave out bonds that are over about a tenth longer. A charged defect's values depend on where its electrons go, and have the Fermi level tied to the valence band's top unless they name the conduction band. Where a strain splits either edge, dipoles and slopes take its mean, while the series takes the highest valence state and the lowest conduction one. Under biaxial strain the crystal is a film on the named plane with a free face, and under uniaxial stress a bar along the named direction with free sides, both by linear elasticity. The values hold only for the printed form and its copies under the host's symmetry. Any form on an unlike site or along an unlike bond wasn't strained, though it can lie close in energy and have slopes of the other sign.", "notes": ["By the search it can also take the charge +2, at which it wasn't strained.", "All the methods share a supercell and k-point that needn't have the host's symmetry. Where an unpaired electron has nearly equal orbitals to choose from, that can pick one or turn the dipole."], "host_crystal": {"space_group": "P4_2/mnm", "a_b_c_Å": {"HSE06": [4.755, 4.755, 3.188], "DD-r²SCAN": [4.721, 4.721, 3.172], "r²SCAN": [4.76, 4.76, 3.201]}, "volume_per_atom_Å3": {"HSE06": 12.01, "DD-r²SCAN": 11.78, "r²SCAN": 12.08}, "bulk_modulus_GPa": {"HSE06": 206, "DD-r²SCAN": 227, "r²SCAN": 203}, "elastic_constants_in_HSE06_GPa": {"C11": 259, "C12": 173, "C13": 155, "C33": 454, "C44": 101, "C66": 206}, "band_gap_eV": {"HSE06": 2.94, "DD-r²SCAN": 4.32, "r²SCAN": 1.78}, "gap_under_pressure_meV_per_GPa": {"HSE06": 55.0, "DD-r²SCAN": 53.7, "r²SCAN": 53.5, "G₀W₀": 69.0}, "dipole_to_add_per_unit_charge_for_the_conduction_band_in_HSE06_eV": [10.5, 10.5, 15.2, 0.0, 0.0, 0.0]}, "states": [{"charge": 1, "net_spin_μB": 0, "structure_in_HSE06": {"point_group_within_0.1_Å": "mm2", "in_words": "One V has 2 O at 1.77 Å and 4 O at 1.94 to 2.01 Å, and lies on a site of Sn, which in the perfect crystal has 6 neighbours at a mean 2.06 Å.", "nearest_atoms_Å": ["V 0.00 0.00 0.00", "O -0.78 0.78 1.38", "O -0.78 0.78 -1.38", "O -1.28 -1.45 0.00", "O 1.45 1.29 0.00", "O 0.97 -0.97 -1.47", "O 0.97 -0.97 1.47"]}, "Bader_charges_and_volumes_in_HSE06": "V +2.50 e and 6.4 Å³; the perfect host's O -1.32 e and 13.1 Å³; the perfect host's Sn +2.64 e and 9.8 Å³", "elastic_dipole_eV": {"HSE06": [-9.4, -9.4, -13.8, 0.0, 0.0, -4.2], "DD-r²SCAN": [-10.6, -10.6, -15.2, 0.0, 0.0, -3.6], "r²SCAN": [-9.9, -9.9, -14.6, 0.0, 0.0, -2.6]}, "relaxation_volume_Å3": {"HSE06": -7.9, "DD-r²SCAN": -8.1, "r²SCAN": -8.5}, "relaxation_volume_with_the_Fermi_level_at_the_conduction_band_Å3": {"HSE06": 0.9, "DD-r²SCAN": 0.5, "r²SCAN": 0.1}, "slopes_of_the_formation_energy": {"meV_per_%_of_biaxial_strain": {"(0 0 1)": {"HSE06": 93, "DD-r²SCAN": 107, "r²SCAN": 96}}, "meV_per_%_of_strain_under_uniaxial_stress": {"[1 0 0]": {"HSE06": 19, "DD-r²SCAN": 21, "r²SCAN": 19}}}}, {"charge": 0, "net_spin_μB": 1, "structure_in_HSE06": {"point_group_within_0.04_Å": "mmm", "in_words": "One V has 6 O at 1.95 to 1.96 Å, and lies on a site of Sn, which in the perfect crystal has 6 neighbours at a mean 2.06 Å. The largest moments, in μB, are 0.97 on V.", "nearest_atoms_Å": ["V 0.00 0.00 0.00", "O -1.38 -1.37 0.00", "O 1.38 1.37 0.00", "O -0.89 0.89 1.50", "O 0.89 -0.89 -1.50", "O 0.89 -0.89 1.50", "O -0.89 0.89 -1.50"]}, "Bader_charges_and_volumes_in_HSE06": "V +2.33 e and 7.0 Å³", "elastic_dipole_eV": {"HSE06": [-9.1, -9.1, -10.9, 0.0, 0.0, -0.5], "DD-r²SCAN": [-9.5, -9.5, -11.1, 0.0, 0.0, -0.7], "r²SCAN": [-8.6, -8.6, -10.1, 0.0, 0.0, -0.4]}, "relaxation_volume_Å3": {"HSE06": -7.4, "DD-r²SCAN": -6.9, "r²SCAN": -7.0}, "slopes_of_the_formation_energy": {"meV_per_%_of_biaxial_strain": {"(0 0 1)": {"HSE06": 108, "DD-r²SCAN": 114, "r²SCAN": 102}}, "meV_per_%_of_strain_under_uniaxial_stress": {"[1 0 0]": {"HSE06": 23, "DD-r²SCAN": 23, "r²SCAN": 20}}}}, {"charge": -1, "net_spin_μB": 2, "structure_in_HSE06": {"point_group_within_0.04_Å": "mmm", "in_words": "One V has 6 O at 2.02 to 2.04 Å, and lies on a site of Sn, which in the perfect crystal has 6 neighbours at a mean 2.06 Å. The largest moments, in μB, are 1.81 on V.", "nearest_atoms_Å": ["V 0.00 0.00 0.00", "O -1.43 -1.43 0.00", "O 1.43 1.43 0.00", "O -0.91 0.92 1.58", "O 0.91 -0.92 -1.58", "O 0.91 -0.92 1.58", "O -0.91 0.92 -1.58"]}, "Bader_charges_and_volumes_in_HSE06": "V +2.05 e and 8.1 Å³", "elastic_dipole_eV": {"HSE06": [-3.2, -3.2, -4.3, 0.0, 0.0, 0.7], "DD-r²SCAN": [-2.9, -2.9, -4.1, 0.0, 0.0, 0.7], "r²SCAN": [-3.2, -3.2, -4.1, 0.0, 0.0, 0.7]}, "relaxation_volume_Å3": {"HSE06": -2.6, "DD-r²SCAN": -2.2, "r²SCAN": -2.6}, "relaxation_volume_with_the_Fermi_level_at_the_conduction_band_Å3": {"HSE06": -11.4, "DD-r²SCAN": -10.8, "r²SCAN": -11.2}, "slopes_of_the_formation_energy": {"meV_per_%_of_biaxial_strain": {"(0 0 1)": {"HSE06": 35, "DD-r²SCAN": 30, "r²SCAN": 35}}, "meV_per_%_of_strain_under_uniaxial_stress": {"[1 0 0]": {"HSE06": 7, "DD-r²SCAN": 6, "r²SCAN": 7}}}}], "levels": [{"transition": "(+1/0)", "above_the_valence_band_eV": {"HSE06": 1.12, "DD-r²SCAN": 1.43, "r²SCAN": 0.79}, "growth_of_its_distance_from_the_valence_band_meV_per_GPa": {"HSE06": 3, "DD-r²SCAN": 7, "r²SCAN": 9}, "growth_of_its_distance_from_the_conduction_band_meV_per_GPa": {"HSE06": 52, "DD-r²SCAN": 46, "r²SCAN": 44}}, {"transition": "(0/-1)", "notes": ["In r²SCAN it lies outside the gap."], "above_the_valence_band_eV": {"HSE06": 2.79, "DD-r²SCAN": 3.17, "r²SCAN": 2.31}, "growth_of_its_distance_from_the_valence_band_meV_per_GPa": {"HSE06": 30, "DD-r²SCAN": 30, "r²SCAN": 27}, "growth_of_its_distance_from_the_conduction_band_meV_per_GPa": {"HSE06": 25, "DD-r²SCAN": 24, "r²SCAN": 26}}], "agreement_of_the_methods": "Each of the defect's volumes and slopes has 3 methods. Of the 14 that aren't close to zero, they agree on every sign, and their range is a median 10% of the largest size. They agree on the order of the charges' volumes.", "series_in_HSE06": {"hydrostatic_pressure": {"volume_change_%": [-1.5, 0.0, 1.5], "pressure_GPa": [3.22, 0.0, -2.96], "band_gap_eV": [3.117, 2.944, 2.778], "charge_+1": {"change_in_formation_energy_meV": [-160, 0, 142], "the_same_at_the_conduction_band_meV": [13, 0, -25], "mean_distance_from_V_to_its_4_nearest_O_Å": [1.853, 1.852, 1.853]}, "charge_0": {"change_in_formation_energy_meV": [-145, 0, 138], "mean_distance_from_V_to_its_6_nearest_O_Å": [1.947, 1.956, 1.965]}, "charge_-1": {"change_in_formation_energy_meV": [-52, 0, 48], "mean_distance_from_V_to_its_6_nearest_O_Å": [2.021, 2.032, 2.044]}, "(+1/0)_above_the_valence_band_eV": [1.137, 1.122, 1.118], "(0/-1)_above_the_valence_band_eV": [2.883, 2.79, 2.699]}, "biaxial_strain_on_(0 0 1)": {"strain_%": [-2.0, -1.0, 0.0, 1.0, 2.0], "stress_GPa": [-6.99, -3.38, 0.0, 3.14, 6.02], "volume_change_per_unit_strain": 1.32, "band_gap_eV": [3.184, 3.058, 2.944, 2.844, 2.76], "rise_of_the_valence_top_beyond_its_mean_slope_meV": [-8, -2, 0, -2, -9], "charge_+1": {"change_in_formation_energy_meV": [-228, -103, 0, 79, 129], "the_same_at_the_conduction_band_meV": [12, 11, 0, -22, -55], "mean_distance_from_V_to_its_4_nearest_O_Å": [1.835, 1.844, 1.852, 1.861, 1.87]}, "charge_0": {"change_in_formation_energy_meV": [-237, -114, 0, 103, 194], "mean_distance_from_V_to_its_6_nearest_O_Å": [1.944, 1.95, 1.956, 1.962, 1.968]}, "charge_-1": {"change_in_formation_energy_meV": [-75, -36, 0, 32, 61], "mean_distance_from_V_to_its_6_nearest_O_Å": [2.016, 2.024, 2.032, 2.04, 2.048]}, "(+1/0)_above_the_valence_band_eV": [1.113, 1.111, 1.122, 1.146, 1.186], "(0/-1)_above_the_valence_band_eV": [2.952, 2.868, 2.79, 2.72, 2.657]}, "uniaxial_stress_along_[1 0 0]": {"strain_%": [-1.0, 0.0, 1.0], "stress_GPa": [-1.34, 0.0, 1.36], "volume_change_per_unit_strain": 0.27, "band_gap_eV": [2.968, 2.944, 2.923], "charge_+1": {"change_in_formation_energy_meV": [-22, 0, 16], "the_same_at_the_conduction_band_meV": [2, 0, -5], "mean_distance_from_V_to_its_4_nearest_O_Å": [1.851, 1.852, 1.854]}, "charge_0": {"change_in_formation_energy_meV": [-22, 0, 23], "mean_distance_from_V_to_its_6_nearest_O_Å": [1.955, 1.956, 1.957]}, "charge_-1": {"change_in_formation_energy_meV": [-5, 0, 9], "mean_distance_from_V_to_its_6_nearest_O_Å": [2.031, 2.032, 2.034]}, "(+1/0)_above_the_valence_band_eV": [1.122, 1.122, 1.129], "(0/-1)_above_the_valence_band_eV": [2.807, 2.79, 2.776]}}, "run_times": ["HSE06 relaxation and search for lower states of the perfect supercell, in the DFT code (120 atoms): 27 s on one H200.", "HSE06 relaxation and search for lower states, in the DFT code, 3 runs (120 atoms): 27 to 36 s each on one H100.", "HSE06 relaxations and searches for lower states under strain of the perfect supercell, in the DFT code, 2 runs (120 atoms): 42 to 43 s each on one H200.", "HSE06 relaxations and searches for lower states under strain of the perfect supercell, in the DFT code (120 atoms): 67 s on one H100.", "HSE06 relaxations and searches for lower states under strain, in the DFT code, 3 runs (120 atoms): 161 to 229 s each on one H100.", "DD-r²SCAN relaxation and search for lower states of the perfect supercell, in the DFT code (120 atoms): 31 s on one H200.", "DD-r²SCAN relaxation and search for lower states, in the DFT code, 3 runs (120 atoms): 38 to 45 s each on one H100.", "r²SCAN relaxation and search for lower states of the perfect supercell, in the DFT code (120 atoms): 69 s on 8 vCPUs (AMD EPYC).", "r²SCAN relaxation and search for lower states, in the DFT code, 3 runs (120 atoms): 238 to 318 s each on 8 vCPUs (AMD EPYC 9755)."]}